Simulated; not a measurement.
{"series": "On LaCl₃(10-10), one La atom takes one SMe₂ after another", "what_changes": "their number", "about": "These values are gathered from the members' own records, and the series may have further members that aren't given here. A pair of members is compared in the methods that have both. The methods disagree on it if two put it in opposite orders, each by more than any stated margin, and it's otherwise too close to tell if one is within that margin. Signs are counted likewise. A percentage is null where the mean size is within the margin. Agreement between methods doesn't show that they're right.", "quantities": [{"quantity": "the energy of the whole removal from this site, in eV", "methods_and_checks": ["A model of a step in thermal atomic layer etching. Materials and reagents are varied systematically, so this pair needn't be a known or workable etch. Each value is the energy of its equation's right side less the left, so a large positive one is a very unfavourable step. What isn't in square brackets is a gas. Each gas is the one written molecule, though some would condense or form dimers, as those of Al and Ga do strongly. Plane-wave PAW DFT, with no zero-point terms. Learned potentials proposed the structures, r²SCAN+rVV10 converged them, and any other method is a single point on those. RPBE has no dispersion term, so can put a state that dispersion binds, as it does a large adsorbed molecule, far too high. This sort of step hasn't been checked against measurements on surfaces. With two or more ligands on the atom, one search alone can miss a far lower form. "], "members": [{"member": "1", "note": "[surface] + SMe₂ → [vacancy] + LaCl₃(SMe₂).", "r²SCAN+rVV10": 3.82, "HSE06-D3(BJ)": 3.98, "rev-vdW-DF2": 3.46, "RPBE": 1.52, "ωB97M-V": 4.34}, {"member": "2", "note": "[surface] + 2 SMe₂ → [vacancy] + LaCl₃(SMe₂)₂.", "r²SCAN+rVV10": 2.92, "HSE06-D3(BJ)": 3.04, "rev-vdW-DF2": 2.62, "RPBE": 0.98, "ωB97M-V": 3.42}], "agreement": {"margin": 0.03, "all methods but RPBE": {"on_each_member's_sign": {"agree": 2, "disagree": 0}, "on_each_pair's_order": {"agree": 1, "disagree": 0}}, "all methods": {"on_each_member's_sign": {"agree": 2, "disagree": 0}, "on_each_pair's_order": {"agree": 1, "disagree": 0}}, "HSE06-D3(BJ) against r²SCAN+rVV10": {"on_each_member's_sign": {"agree": 2, "disagree": 0}, "on_each_pair's_order": {"agree": 1, "disagree": 0}, "mean_difference": 0.14, "mean_absolute_difference_as_percent_of_the_mean_size": 4.2, "mean_absolute_difference_in_changes_between_members_as_percent_of_their_mean_size": 4.4}, "rev-vdW-DF2 against r²SCAN+rVV10": {"on_each_member's_sign": {"agree": 2, "disagree": 0}, "on_each_pair's_order": {"agree": 1, "disagree": 0}, "mean_difference": -0.33, "mean_absolute_difference_as_percent_of_the_mean_size": 9.8, "mean_absolute_difference_in_changes_between_members_as_percent_of_their_mean_size": 6.7}, "ωB97M-V against r²SCAN+rVV10": {"on_each_member's_sign": {"agree": 2, "disagree": 0}, "on_each_pair's_order": {"agree": 1, "disagree": 0}, "mean_difference": 0.51, "mean_absolute_difference_as_percent_of_the_mean_size": 15.1, "mean_absolute_difference_in_changes_between_members_as_percent_of_their_mean_size": 2.2}, "RPBE against r²SCAN+rVV10": {"on_each_member's_sign": {"agree": 2, "disagree": 0}, "on_each_pair's_order": {"agree": 1, "disagree": 0}, "mean_difference": -2.12, "mean_absolute_difference_as_percent_of_the_mean_size": 62.9, "mean_absolute_difference_in_changes_between_members_as_percent_of_their_mean_size": 40.0}}}, {"quantity": "the energy of the whole removal from the bulk crystal, in eV", "methods_and_checks": ["A model of a step in thermal atomic layer etching. Materials and reagents are varied systematically, so this pair needn't be a known or workable etch. Each value is the energy of its equation's right side less the left, so a large positive one is a very unfavourable step. What isn't in square brackets is a gas. Each gas is the one written molecule, though some would condense or form dimers, as those of Al and Ga do strongly. Plane-wave PAW DFT, with no zero-point terms. Learned potentials proposed the structures, r²SCAN+rVV10 converged them, and any other method is a single point on those. RPBE has no dispersion term, so can put a state that dispersion binds, as it does a large adsorbed molecule, far too high. This sort of step hasn't been checked against measurements on surfaces. With two or more ligands on the atom, one search alone can miss a far lower form. "], "members": [{"member": "1", "note": "[La's share of the crystal] + SMe₂ → LaCl₃(SMe₂).", "r²SCAN+rVV10": 2.38, "HSE06-D3(BJ)": 2.53, "rev-vdW-DF2": 2.14, "RPBE": 0.81, "ωB97M-V": 2.7}, {"member": "2", "note": "[La's share of the crystal] + 2 SMe₂ → LaCl₃(SMe₂)₂.", "r²SCAN+rVV10": 1.48, "HSE06-D3(BJ)": 1.6, "rev-vdW-DF2": 1.3, "RPBE": 0.27, "ωB97M-V": 1.77}], "agreement": {"margin": 0.03, "all methods but RPBE": {"on_each_member's_sign": {"agree": 2, "disagree": 0}, "on_each_pair's_order": {"agree": 1, "disagree": 0}}, "all methods": {"on_each_member's_sign": {"agree": 2, "disagree": 0}, "on_each_pair's_order": {"agree": 1, "disagree": 0}}, "HSE06-D3(BJ) against r²SCAN+rVV10": {"on_each_member's_sign": {"agree": 2, "disagree": 0}, "on_each_pair's_order": {"agree": 1, "disagree": 0}, "mean_difference": 0.135, "mean_absolute_difference_as_percent_of_the_mean_size": 7.0, "mean_absolute_difference_in_changes_between_members_as_percent_of_their_mean_size": 3.3}, "rev-vdW-DF2 against r²SCAN+rVV10": {"on_each_member's_sign": {"agree": 2, "disagree": 0}, "on_each_pair's_order": {"agree": 1, "disagree": 0}, "mean_difference": -0.21, "mean_absolute_difference_as_percent_of_the_mean_size": 10.9, "mean_absolute_difference_in_changes_between_members_as_percent_of_their_mean_size": 6.7}, "ωB97M-V against r²SCAN+rVV10": {"on_each_member's_sign": {"agree": 2, "disagree": 0}, "on_each_pair's_order": {"agree": 1, "disagree": 0}, "mean_difference": 0.305, "mean_absolute_difference_as_percent_of_the_mean_size": 15.8, "mean_absolute_difference_in_changes_between_members_as_percent_of_their_mean_size": 3.3}, "RPBE against r²SCAN+rVV10": {"on_each_member's_sign": {"agree": 2, "disagree": 0}, "on_each_pair's_order": {"agree": 1, "disagree": 0}, "mean_difference": -1.39, "mean_absolute_difference_as_percent_of_the_mean_size": 72.0, "mean_absolute_difference_in_changes_between_members_as_percent_of_their_mean_size": 40.0}}}]}